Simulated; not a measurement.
{"series": "Ordered monolayers: R = pentafluorophenyl; bare TiN(100); 2.80 molecules per nm²", "what_changes": "the head", "about": "These values are gathered from the members' own records, and the series may have further members that aren't given here. A pair of members is compared in the methods that have both. The methods disagree on it if two put it in opposite orders, each by more than any stated margin, and it's otherwise too close to tell if one is within that margin. Signs are counted likewise. A percentage is null where the mean size is within the margin. Agreement between methods doesn't show that they're right.", "quantities": [{"quantity": "the energy of the equation, per molecule, in eV", "methods_and_checks": ["Plane-wave PAW DFT in VASP 6.6.1, at 0 K with no vibrations. rev-vdW-DF2 relaxed the structures, and r²SCAN+rVV10, optB88-vdW and BEEF-vdW are single points on those. These calculations missed our marks against measured monolayers, as their changes of work function are off by 69 to 87%, mostly too negative, and their energies are unchecked. A second, harder search of 55 random layers found a packing over 0.1 eV lower for 3 of them, by up to 0.3 eV (16%). It moved their changes of work function, which depend strongly on the packing, by about 0.14 eV (12%) on average, and by up to 1.6 eV."], "members": [{"member": "R–COOH → RCOO* + ½ H₂", "rev-vdW-DF2": -2.61, "r²SCAN+rVV10": -2.96, "optB88-vdW": -2.95, "BEEF-vdW": -2.42}, {"member": "R–PO(OH)₂ → RPO₃H* + ½ H₂", "rev-vdW-DF2": -3.11, "r²SCAN+rVV10": -3.48, "optB88-vdW": -3.49, "BEEF-vdW": -2.92}, {"member": "R–SH → RS* + ½ H₂", "rev-vdW-DF2": -1.72, "r²SCAN+rVV10": -1.99, "optB88-vdW": -1.98, "BEEF-vdW": -1.47}], "agreement": {"margin": 0.1, "all methods": {"on_each_member's_sign": {"agree": 3, "disagree": 0}, "on_each_pair's_order": {"agree": 3, "disagree": 0}}, "r²SCAN+rVV10 against rev-vdW-DF2": {"on_each_member's_sign": {"agree": 3, "disagree": 0}, "on_each_pair's_order": {"agree": 3, "disagree": 0}, "mean_difference": -0.33, "mean_absolute_difference_as_percent_of_the_mean_size": 13.3, "mean_absolute_difference_in_changes_between_members_as_percent_of_their_mean_size": 7.2}, "optB88-vdW against rev-vdW-DF2": {"on_each_member's_sign": {"agree": 3, "disagree": 0}, "on_each_pair's_order": {"agree": 3, "disagree": 0}, "mean_difference": -0.327, "mean_absolute_difference_as_percent_of_the_mean_size": 13.2, "mean_absolute_difference_in_changes_between_members_as_percent_of_their_mean_size": 8.6}, "BEEF-vdW against rev-vdW-DF2": {"on_each_member's_sign": {"agree": 3, "disagree": 0}, "on_each_pair's_order": {"agree": 3, "disagree": 0}, "mean_difference": 0.21, "mean_absolute_difference_as_percent_of_the_mean_size": 8.5, "mean_absolute_difference_in_changes_between_members_as_percent_of_their_mean_size": 4.3}}}, {"quantity": "the change of work function, in eV", "methods_and_checks": ["Plane-wave PAW DFT in VASP 6.6.1, at 0 K with no vibrations. rev-vdW-DF2 relaxed the structures, and r²SCAN+rVV10, optB88-vdW and BEEF-vdW are single points on those. These calculations missed our marks against measured monolayers, as their changes of work function are off by 69 to 87%, mostly too negative, and their energies are unchecked. A second, harder search of 55 random layers found a packing over 0.1 eV lower for 3 of them, by up to 0.3 eV (16%). It moved their changes of work function, which depend strongly on the packing, by about 0.14 eV (12%) on average, and by up to 1.6 eV."], "members": [{"member": "R–COOH → RCOO* + ½ H₂", "rev-vdW-DF2": 1.14, "r²SCAN+rVV10": 1.23, "optB88-vdW": 1.18, "BEEF-vdW": 1.28}, {"member": "R–PO(OH)₂ → RPO₃H* + ½ H₂", "rev-vdW-DF2": 0.96, "r²SCAN+rVV10": 1.04, "optB88-vdW": 1.0, "BEEF-vdW": 1.1}, {"member": "R–SH → RS* + ½ H₂", "rev-vdW-DF2": 1.86, "r²SCAN+rVV10": 2.01, "optB88-vdW": 1.91, "BEEF-vdW": 2.01}], "agreement": {"margin": 0.3, "all methods": {"on_each_member's_sign": {"agree": 3, "disagree": 0}, "on_each_pair's_order": {"agree": 2, "disagree": 0, "too_close_to_tell": 1}}, "r²SCAN+rVV10 against rev-vdW-DF2": {"on_each_member's_sign": {"agree": 3, "disagree": 0}, "on_each_pair's_order": {"agree": 2, "disagree": 0, "too_close_to_tell": 1}, "mean_difference": 0.107, "mean_absolute_difference_as_percent_of_the_mean_size": 8.1, "mean_absolute_difference_in_changes_between_members_as_percent_of_their_mean_size": 7.8}, "optB88-vdW against rev-vdW-DF2": {"on_each_member's_sign": {"agree": 3, "disagree": 0}, "on_each_pair's_order": {"agree": 2, "disagree": 0, "too_close_to_tell": 1}, "mean_difference": 0.0433, "mean_absolute_difference_as_percent_of_the_mean_size": 3.3, "mean_absolute_difference_in_changes_between_members_as_percent_of_their_mean_size": 1.1}, "BEEF-vdW against rev-vdW-DF2": {"on_each_member's_sign": {"agree": 3, "disagree": 0}, "on_each_pair's_order": {"agree": 2, "disagree": 0, "too_close_to_tell": 1}, "mean_difference": 0.143, "mean_absolute_difference_as_percent_of_the_mean_size": 10.9, "mean_absolute_difference_in_changes_between_members_as_percent_of_their_mean_size": 1.1}}}]}